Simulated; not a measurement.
{"subject": "Segregation of P to the Σ11 (332)[1-10] symmetric tilt boundary of Cu (fcc)", "series": ["Guests at the Σ11 (332)[1-10] symmetric tilt boundary of Cu (fcc), in which the guest changes", "P at the grain boundaries of Cu (fcc), in which the boundary changes", "P at the Σ11 (332)[1-10] symmetric tilt boundary of fcc metals, in which the host changes"], "method": "Plane-wave PAW r²SCAN, at a cutoff of 450 eV, with no spin–orbit coupling, zero-point energy or entropy. The periodic cell has 248 sites and one guest for every 1.20 nm² of the boundary, 10.1 Å from its images. Its size is fixed, and its second boundary, whose atoms are held, is 12.1 Å away. The learned potential PET-MAD proposed forms at the boundary from 68 starts. r²SCAN relaxed 7 of those forms, mostly the likeliest to be lowest. The perfect crystal, in a cell of 108 sites, was searched likewise. The starts had the guest both on sites and in holes, and an atom that it replaces goes to the perfect crystal. A guest beside a vacancy wasn't tried, and a large one may lie lower there. Relaxations ran to 0.015 eV/Å, looser than the program's default, on 4 k-points with a Gaussian smearing of 0.25 eV. Each energy is a single point on 21 k-points, at a smearing of 0.15 eV, with a search for lower electronic states, extrapolated to no smearing. In those the program solves a few k-points and interpolates to the rest, which isn't its default, and the search's trials take a coarser mesh. The other cells' meshes are about as dense. The other methods are such single points on r²SCAN's lowest structures, scaled to their own volume of Cu: PBEsol (360 eV, lengths × 0.9964) and RPBE (360 eV, lengths × 1.0269). Neighbours are an element's atoms up to 1.25 times as far as its nearest. A segregation energy is a form's energy less that of the guest's lowest form in the perfect crystal, so a negative one means that the boundary binds it. Whether the guest would dissolve or precipitate isn't tested.", "known_errors": "In our tests on 14 cases in metals, twice the area moved the lowest segregation energy by 0.04 eV on average (6% of the mean size, and at most 0.20 eV), and the change in the work of separation by 0.05 eV on average (5% of the mean size, and at most 0.39 eV). Harder searches on other potentials found a form over 0.05 eV lower, in the bulk or at the boundary, in none of 40 random cases, and on the faces in 1 of 40.", "lab_check": "This sort missed its lab check, of segregation energies in metals. Differences between guests' enthalpies in one metal were off by 0.43 eV, or 139% of their measured size. The median of three of our higher-energy boundaries stood for a polycrystal. Ours is the lowest site's energy at 0 K, while a measurement is made hot, and averages over many sites.", "clean_boundary": {"method": "r²SCAN", "crystal": "fcc", "sigma": 11, "disorientation_deg": 50.48, "energy_J_m2": 0.771, "excess_volume_A": 0.24, "work_of_separation_J_m2": 2.65, "roomiest_hole_radius_A": 2.02, "roomiest_hole_radius_in_the_bulk_A": 1.79, "repeat_in_coincidence_cells": 1, "found_by": "A search of 1,352 trials on interatomic potentials, ranked by the learned PET-MAD, varied the grains' slide, the boundary's number of atoms and its repeat, at the crystal's composition. r²SCAN relaxed the lowest candidates, and this is the lowest of those that ended soundly, or the simplest that ties with it."}, "in_the_perfect_crystal": [{"form": "in place of Cu", "r²SCAN": {"site_without_the_guest": {"neighbours": "12 Cu at a mean 2.53 Å", "Voronoi_volume_A3": 11.4}, "guest_to_neighbours_A": {"Cu": [2.53, 2.53, 2.53, 2.53, 2.53, 2.53, 2.53, 2.53, 2.53, 2.53, 2.53, 2.53]}, "guest_Voronoi_volume_A3": 11.4, "largest_move_of_the_host_A": 0.03, "guest_Bader_charge_e": -0.57}}], "at_the_boundary": [{"form": "in place of Cu, 0.6 Å from the plane", "such_places_per_nm2": 6.67, "r²SCAN": {"site_without_the_guest": {"neighbours": "10 Cu at a mean 2.46 Å", "Voronoi_volume_A3": 11.5}, "guest_to_neighbours_A": {"Cu": [2.3, 2.33, 2.41, 2.41, 2.41, 2.42, 2.42, 2.42, 2.56, 2.56]}, "guest_Voronoi_volume_A3": 10.9, "largest_move_of_the_host_A": 0.17, "guest_Bader_charge_e": -0.58, "segregation_energy_eV": -0.57}}, {"form": "interstitial, 0.5 Å from the plane", "such_places_per_nm2": 6.67, "r²SCAN": {"nearest_site_of_the_clean_cell_A": 1.99, "guest_to_neighbours_A": {"Cu": [2.21, 2.23, 2.23, 2.27, 2.27, 2.28, 2.3, 2.3]}, "guest_Voronoi_volume_A3": 10.0, "largest_move_of_the_host_A": 0.28, "guest_Bader_charge_e": -0.54, "segregation_energy_eV": -0.49}}, {"form": "in place of Cu, 1.1 Å from the plane", "such_places_per_nm2": 6.67, "r²SCAN": {"site_without_the_guest": {"neighbours": "11 Cu at a mean 2.56 Å", "Voronoi_volume_A3": 12.4}, "guest_to_neighbours_A": {"Cu": [2.29, 2.38, 2.38, 2.43, 2.43, 2.47, 2.52, 2.52, 2.74, 2.74]}, "guest_Voronoi_volume_A3": 11.8, "largest_move_of_the_host_A": 0.2, "guest_Bader_charge_e": -0.53, "segregation_energy_eV": -0.39}}, {"form": "in place of Cu, 2.4 Å from the plane", "such_places_per_nm2": 6.67, "r²SCAN": {"site_without_the_guest": {"neighbours": "11 Cu at a mean 2.50 Å", "Voronoi_volume_A3": 11.5}, "guest_to_neighbours_A": {"Cu": [2.38, 2.38, 2.41, 2.41, 2.47, 2.48, 2.49, 2.55, 2.56, 2.59, 2.59]}, "guest_Voronoi_volume_A3": 11.3, "largest_move_of_the_host_A": 0.06, "guest_Bader_charge_e": -0.58, "segregation_energy_eV": -0.36}}, {"form": "in place of Cu, 1.5 Å from the plane (the roomiest site)", "such_places_per_nm2": 6.67, "r²SCAN": {"site_without_the_guest": {"neighbours": "12 Cu at a mean 2.63 Å", "Voronoi_volume_A3": 12.9}, "guest_to_neighbours_A": {"Cu": [2.5, 2.51, 2.51, 2.52, 2.52, 2.53, 2.56, 2.56, 2.61, 2.62, 2.95, 3.05]}, "guest_Voronoi_volume_A3": 12.7, "largest_move_of_the_host_A": 0.08, "guest_Bader_charge_e": -0.56, "segregation_energy_eV": -0.16}}, {"form": "in place of Cu, 1.4 Å from the plane", "such_places_per_nm2": 6.67, "r²SCAN": {"site_without_the_guest": {"neighbours": "12 Cu at a mean 2.54 Å", "Voronoi_volume_A3": 11.5}, "guest_to_neighbours_A": {"Cu": [2.4, 2.4, 2.4, 2.49, 2.49, 2.54, 2.54, 2.58, 2.59, 2.59, 2.71, 2.71]}, "guest_Voronoi_volume_A3": 11.5, "largest_move_of_the_host_A": 0.07, "guest_Bader_charge_e": -0.58, "segregation_energy_eV": -0.14}}, {"form": "in place of Cu, 3.0 Å from the plane (the tightest site)", "such_places_per_nm2": 6.67, "r²SCAN": {"site_without_the_guest": {"neighbours": "12 Cu at a mean 2.53 Å", "Voronoi_volume_A3": 11.4}, "guest_to_neighbours_A": {"Cu": [2.46, 2.46, 2.48, 2.48, 2.49, 2.53, 2.54, 2.54, 2.54, 2.58, 2.59, 2.64]}, "guest_Voronoi_volume_A3": 11.4, "largest_move_of_the_host_A": 0.05, "guest_Bader_charge_e": -0.56, "segregation_energy_eV": 0.02}}], "lowest_form": {"segregation_energy_eV": {"r²SCAN": -0.57, "PBEsol": -0.54, "RPBE": -0.51}, "agreement": "The methods agree on the sign. In r²SCAN, PBEsol and RPBE the boundary binds the guest. They span 0.06 eV, or 11% of the largest."}, "cohesion": {"method": "The cell is parted at the weakest cut that was found for the clean boundary (others may be as weak) by 13 Å of vacuum, with a dipole correction, and relaxed. The change in the work of separation is the guest's energy on the faces less that in its lowest form at the boundary (Rice and Wang's measure), so a positive one strengthens it and a negative one embrittles it. This is ideal brittle parting, with no plasticity, and it matters only as far as the guest gathers there. r²SCAN relaxed 3 of the potential's forms on the faces.", "lab_check": "This sort passed its lab check, of the sign of a guest's effect on cohesion in metals. Most of those measurements are loose, and the size of the change is unchecked.", "with_the_guest_in_its_lowest_form_on_or_just_under_either_face": {"form": "in place of Cu, in the outermost plane of a face", "r²SCAN": {"site_without_the_guest": {"neighbours": "7 Cu at a mean 2.48 Å"}, "guest_to_neighbours_A": {"Cu": [2.37, 2.39, 2.39, 2.46, 2.46, 2.47, 2.47]}, "largest_move_of_the_host_A": 0.09, "guest_Bader_charge_e": -0.58, "change_in_work_function_eV": 0.05, "segregation_energy_eV": -1.42}, "change_in_work_of_separation_eV_per_guest": {"r²SCAN": -0.85, "PBEsol": -0.72, "RPBE": -0.64}, "at_this_coverage": {"r²SCAN": {"J_m2": -0.11, "percent_of_the_clean_work": -4.3}}, "agreement": "The methods agree on the sign. In r²SCAN, PBEsol and RPBE it lowers the work of separation of the boundary. They span 0.21 eV, or 25% of the largest."}, "with_the_guest_left_where_that_cut_finds_it": "the same form"}, "structure": {"about": "The lowest form at the boundary, relaxed in r²SCAN, in Å, from the guest outwards. The boundary is normal to z.", "cell": [[10.113, 0.0, 0.0], [5.057, 11.859, 0.0], [0.0, 0.0, 24.108]], "atoms": "P 0.00 0.00 0.00; Cu 0.00 1.74 1.50; Cu 0.00 -1.03 -2.09; Cu 1.26 -0.51 1.99; Cu -1.27 -2.05 -0.06; Cu -1.27 -0.51 1.99; Cu 1.27 -2.06 -0.06; Cu -1.24 1.19 -1.70; Cu 1.24 1.19 -1.70; Cu -2.55 0.11 0.00; Cu 2.55 0.11 0.01; Cu 0.00 3.26 -0.96; Cu 2.55 -1.03 -2.12; Cu -2.55 -1.03 -2.12; Cu 0.00 -2.78 2.12; Cu 2.56 1.80 1.64; Cu -2.56 1.80 1.65; Cu 0.00 0.56 3.87; Cu -1.27 -3.17 -2.40; Cu 1.27 -3.17 -2.41; Cu -2.53 3.20 -0.92; Cu 0.00 -4.15 -0.50; Cu 2.53 3.20 -0.92; Cu 0.00 2.21 -3.56; Cu -1.26 0.06 -4.01; Cu 1.26 0.06 -4.01; Cu -1.26 3.89 1.22; Cu 1.26 3.89 1.22; Cu -2.53 -2.77 2.08; Cu 2.53 -2.77 2.08; Cu -3.80 -2.05 -0.05; Cu 3.80 -2.05 -0.05; Cu 3.80 -0.52 2.01; Cu -3.80 -0.52 2.01; Cu 3.79 1.19 -1.76; Cu -3.79 1.20 -1.76; Cu 1.25 2.73 3.52; Cu -1.25 2.73 3.52; Cu -1.26 -1.67 4.15; Cu 1.26 -1.67 4.15; Cu 2.52 0.55 3.87; Cu -2.53 0.55 3.87; Cu 0.00 -2.12 -4.32; Cu -2.52 -4.13 -0.48; Cu 2.53 -4.14 -0.48; Cu -2.51 2.20 -3.56; Cu 2.51 2.20 -3.56; Cu 5.06 0.12 0.00; Cu -1.27 4.27 -3.00; Cu 1.27 4.27 -3.00; Cu -2.53 -2.12 -4.34; Cu 2.53 -2.12 -4.34; Cu -3.79 -3.17 -2.40; Cu -3.79 0.06 -4.03; Cu 3.80 0.06 -4.03; Cu -5.06 -1.03 -2.11; Cu 3.80 3.90 1.23; Cu 5.06 1.79 1.65; Cu -1.27 5.45 -0.83; Cu 1.27 5.45 -0.83; Cu 1.27 -4.76 2.96; Cu -1.27 -4.76 2.96; Cu -3.79 -1.68 4.17; Cu 3.79 -1.68 4.17; Cu 3.79 2.75 3.57; Cu 0.00 4.90 3.28; Cu -3.79 2.75 3.57; Cu 0.00 -5.79 1.18; Cu 0.00 -5.37 -2.72; Cu 0.00 1.14 -5.94; Cu 5.06 3.19 -0.92; Cu 0.00 -3.73 4.77; Cu 0.00 -0.58 6.10; Cu -5.06 -2.77 2.10; Cu -1.26 1.61 5.78; Cu 1.26 1.61 5.78; Cu 5.05 0.55 3.89; Cu 2.52 4.89 3.28; Cu -2.53 4.89 3.28; Cu -2.53 -5.80 1.18; Cu 2.53 -5.80 1.18; Cu 1.26 3.24 -5.42; Cu -1.26 3.24 -5.43; Cu 3.79 4.26 -3.00; Cu -1.26 -4.31 -4.63; Cu 1.26 -4.31 -4.63; Cu 1.26 -1.05 -6.25; Cu -1.26 -1.05 -6.25; Cu -2.52 -5.37 -2.72; Cu 2.52 -5.37 -2.72; Cu 2.53 1.13 -5.94; Cu -2.53 1.14 -5.94; Cu -5.05 -4.14 -0.49; Cu -2.53 -3.73 4.77; Cu 2.53 -3.73 4.77; Cu 5.06 2.21 -3.58; Cu -2.53 -0.58 6.10; Cu 2.53 -0.58 6.10; Cu 0.00 3.79 5.49; Cu 3.79 5.43 -0.83; Cu -3.79 -4.75 2.96; Cu -5.06 -2.12 -4.33; Cu 3.79 1.61 5.80; Cu -3.79 1.61 5.80; Cu -2.52 3.79 5.49; Cu 2.52 3.79 5.49; Cu -1.26 -2.69 6.61; Cu 1.26 -2.69 6.61; Cu 0.00 5.36 -4.94; Cu 0.00 -3.23 -6.54; Cu 3.79 3.24 -5.42; Cu -3.79 -4.31 -4.63; Cu 3.79 -1.06 -6.25; Cu -3.79 -1.06 -6.26; Cu -6.32 -3.17 -2.40; Cu 6.32 3.90 1.23; Cu 2.53 5.36 -4.94; Cu -2.53 5.36 -4.94; Cu 2.53 -3.24 -6.55; Cu -2.53 -3.24 -6.55; Cu 5.06 4.89 3.28; Cu -5.06 -5.79 1.18; Cu -5.06 -5.36 -2.72; Cu 5.06 1.14 -5.95; Cu -5.06 -3.74 4.77; Cu -5.06 -0.58 6.11; Cu 1.27 -5.89 5.20; Cu -1.26 -5.89 5.20; Cu 3.79 -2.69 6.62; Cu -3.79 -2.69 6.61; Cu -1.27 0.50 8.02; Cu 1.26 0.50 8.02; Cu 0.00 2.68 7.71; Cu 0.00 0.00 -8.17; Cu 6.32 4.26 -3.00; Cu 1.26 2.23 -7.88; Cu -1.26 2.23 -7.88; Cu 6.32 5.43 -0.83; Cu 5.06 3.79 5.51; Cu 0.00 4.28 -7.27; Cu -6.32 -4.75 2.95; Cu 2.53 0.00 -8.17; Cu 2.52 2.68 7.72; Cu -2.53 2.68 7.72; Cu -2.53 0.00 -8.17; Cu 0.00 -4.80 7.12; Cu 0.00 -1.65 8.45; Cu -3.79 -5.89 5.20; Cu 2.53 4.28 -7.27; Cu -2.53 4.28 -7.27; Cu -1.26 -5.42 -6.86; Cu 1.26 -5.42 -6.86; Cu 1.26 -2.20 -8.48; Cu -1.27 -2.20 -8.48; Cu 5.06 5.36 -4.94; Cu -5.06 -3.24 -6.55; Cu 3.79 0.50 8.03; Cu -3.79 0.50 8.03; Cu 6.33 3.24 -5.42; Cu -6.32 -4.31 -4.63; Cu 2.53 -4.80 7.12; Cu -2.53 -4.80 7.12; Cu -1.26 4.86 7.42; Cu 1.26 4.86 7.42; Cu -2.53 -1.65 8.45; Cu 2.53 -1.65 8.46; Cu 3.79 2.23 -7.89; Cu -3.79 2.23 -7.89; Cu -3.79 -5.42 -6.86; Cu 3.79 -2.20 -8.48; Cu -3.79 -2.20 -8.48; Cu 5.06 0.00 -8.17; Cu 5.05 2.68 7.72; Cu 3.79 4.86 7.43; Cu 0.00 -4.34 -8.77; Cu 5.06 4.28 -7.27; Cu 1.26 -3.70 9.06; Cu -1.27 -3.70 9.06; Cu -5.06 -4.80 7.12; Cu -5.06 -1.65 8.46; Cu 0.00 1.58 9.94; Cu -6.32 -5.89 5.20; Cu 2.53 -4.34 -8.77; Cu -2.53 -4.34 -8.77; Cu 1.26 1.06 -10.05; Cu -1.27 1.06 -10.05; Cu 1.26 -0.64 10.28; Cu -1.26 -0.64 10.27; Cu 2.53 1.58 9.94; Cu -2.53 1.58 9.94; Cu 1.26 3.72 9.65; Cu -1.27 3.72 9.65; Cu 0.00 -1.24 -10.40; Cu -3.79 -3.70 9.06; Cu 0.00 3.30 -9.97; Cu 1.26 5.29 -9.10; Cu -1.27 5.29 -9.10; Cu 2.53 -1.24 -10.40; Cu -2.53 -1.24 -10.40; Cu -6.32 -5.42 -6.86; Cu 3.79 1.06 -10.05; Cu -3.79 1.06 -10.05; Cu 2.53 3.30 -9.97; Cu -2.53 3.30 -9.97; Cu 6.32 4.86 7.43; Cu 3.79 -0.64 10.28; Cu -3.79 -0.64 10.28; Cu -5.06 -4.35 -8.77; Cu 3.79 3.72 9.65; Cu 0.00 5.92 9.34; Cu 3.79 5.29 -9.10; Cu 5.06 1.58 9.94; Cu 2.53 5.92 9.34; Cu -2.53 5.92 9.34; Cu 1.26 -3.34 -10.82; Cu -1.27 -3.34 -10.82; Cu 0.00 -2.62 11.14; Cu -5.06 -1.24 -10.40; Cu -6.32 -3.70 9.06; Cu 5.06 3.30 -9.97; Cu 2.53 -2.62 11.14; Cu -2.53 -2.62 11.14; Cu -3.79 -3.34 -10.82; Cu 0.00 0.42 12.05; Cu 6.32 3.72 9.65; Cu 5.06 5.92 9.34; Cu 0.00 -5.51 -10.87; Cu 6.32 5.29 -9.10; Cu 1.26 -4.87 11.23; Cu -1.27 -4.87 11.23; Cu 2.53 0.42 12.05; Cu -2.53 0.42 12.05; Cu 1.26 2.59 11.99; Cu -1.27 2.59 11.99; Cu 2.53 -5.51 -10.87; Cu -2.53 -5.51 -10.87; Cu 0.00 4.69 11.57; Cu -5.06 -2.62 11.14; Cu 2.53 4.69 11.57; Cu -2.53 4.69 11.57; Cu -3.79 -4.87 11.23; Cu 3.79 2.59 11.99; Cu -3.79 2.59 11.99; Cu -6.32 -3.34 -10.82; Cu 5.06 0.42 12.05; Cu -5.06 -5.51 -10.87; Cu 5.06 4.69 11.57; Cu -6.32 -4.87 11.23"}, "run_times": ["relaxations with the learned potential PET-MAD, which propose the guest's sites, 3 runs (108 to 248 atoms): 177 to 651 s each on 16 vCPUs (AMD EPYC).", "r²SCAN relaxation, 4 runs (108 to 109 atoms): 95 to 243 s each on 8 vCPUs (AMD EPYC).", "r²SCAN single point, with a search for lower electronic states, in the DFT code (108 atoms): 354 s on 16 vCPUs (AMD EPYC).", "r²SCAN single point, with a search for lower electronic states, in the DFT code, 2 runs (108 to 248 atoms): 32 to 106 s each on one H200.", "PBEsol stresses of the perfect crystal, for its lattice, in the DFT code (1 atoms): 4 s on 16 vCPUs (AMD EPYC).", "PBEsol single point, with a search for lower electronic states, in the DFT code, 2 runs (108 atoms): 319 to 472 s each on 8 vCPUs (AMD EPYC).", "RPBE stresses of the perfect crystal, for its lattice, in the DFT code (1 atoms): 5 s on 16 vCPUs (AMD EPYC).", "RPBE single point, with a search for lower electronic states, in the DFT code, 2 runs (108 atoms): 466 to 474 s each on 8 vCPUs (AMD EPYC).", "r²SCAN relaxation, 9 runs (248 to 249 atoms): 231 to 506 s each on 16 vCPUs (AMD EPYC, AMD EPYC 9755, Intel Xeon 6975P-C).", "r²SCAN single point, with a search for lower electronic states, in the DFT code (248 atoms): 1,270 s on 32 vCPUs (Intel Xeon).", "r²SCAN single point, with a search for lower electronic states, in the DFT code, 8 runs (248 to 249 atoms): 74 to 112 s each on one H100.", "PBEsol single point, with a search for lower electronic states, in the DFT code, 2 runs (248 atoms): 39 to 55 s each on one H100.", "PBEsol single point, with a search for lower electronic states, in the DFT code, 2 runs (248 atoms): 46 to 56 s each on one H200.", "RPBE single point, with a search for lower electronic states, in the DFT code, 2 runs (248 atoms): 47 to 64 s each on one H100.", "RPBE single point, with a search for lower electronic states, in the DFT code, 2 runs (248 atoms): 44 to 61 s each on one H200.", "r²SCAN relaxation (248 atoms): 18 s on one H200.", "r²SCAN relaxation, 4 runs (248 to 249 atoms): 21 to 26 s each on one H100."]}